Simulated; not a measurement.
{"reaction": "NbHCp2 + Si2H6 → NbH(SiH3)2Cp2", "what": "Oxidative addition in the gas: the metal inserts into the Si–SiH3 bond of Si2H6.", "abbreviations": {"Cp": "cyclopentadienyl, C5H5"}, "about": "One reaction of two uncharged molecules in the gas. The first is a precursor for atomic layer or chemical vapour deposition, a fragment of one or the product of its earlier exchanges, and the other a co-reactant, etchant, by-product or radical that it may meet. Such reactions run where doses overlap, and are only analogues of those on a surface. The reaction was listed by rule, so the same pair may react faster in another way, and its molecules may never have been made. Each is taken as a monomer, though some, such as BH3 and many of Al's, dimerise. Formulas show which atoms are joined, and no multiple bonds.", "method": {"program": "PySCF 2.15.1, in Gaussian basis sets with density fitting. Elements beyond Kr have scalar-relativistic core potentials, and lighter ones no relativity.", "search": "The learned potential OrbMol-v2 searched each molecule's shapes, conformers and spins. It sought the path from random guesses with the bonds half made, and by drawing the free molecules together, and followed each saddle down on both sides. Isomers of one complex are taken to interconvert freely.", "structures": "The lowest few forms of each molecule and the lowest path's saddles were relaxed in ωB97X-D3(BJ), in def2-TZVP with def2-SVP on C and H. So were that path's intermediates, and the reactants' complex and the deepest one where the potential binds them by over 34 kJ/mol, in one whole spin. That functional also gave the harmonic vibrations (by finite differences), the dipoles, the Mayer bond orders and the Hirshfeld charges, whose free atoms are spherical, spin-restricted Hartree–Fock ones.", "energies": "Single points on those structures in def2-TZVPD, with no counterpoise correction. ωB97M-V is the main method, and each molecule has the spin that is lowest in it. Open shells are unrestricted, and so is a singlet saddle, pair's complex or molecule with a partly filled d shell, where ωB97X-D3(BJ) finds that lower. Those states were tested for stability only in that functional, from which the others start. The d⁰ molecules of Cr, Ru and Os were tested too, unless a doubt says otherwise, but are taken as open shells only where all four functionals prefer that by 8 kJ/mol or more, since exact exchange favours it. Other singlet molecules are restricted and untested. r²SCAN has no exact exchange, and usually puts barriers too low. Spin–orbit coupling is left out, but for the levels of free O, OH and halogen atoms, which are from separate first-order PBE0 runs in our DFT code.", "thermal_terms": "Ideal gases at 1 bar, of rigid rotors with unscaled harmonic vibrations, each in one conformer. The entropy of modes under about 100 cm⁻¹ is damped by Grimme's formula. All the methods share these terms."}, "known_errors": ["Against measurements on small molecules, ωB97M-V missed three of our five marks. Its reaction enthalpies are off by 7 kJ/mol on average (8%) in 27 cases with no transition metal, which passed, and by 20 (24%) in 14 with one, which missed. Its 16 rates of abstraction are off threefold on average, which passed. Its 12 other rates are off twentyfold, and their changes between like cases by 106%, which missed. The worst are its only two of transition metals: Ti(NMe2)4 with NH3 is ten million times too slow, for no known reason, and Fe(CO)4 with H2, which changes spin, 20,000 times too fast. Its 20 activation energies are off by 7 kJ/mol (42%), which missed. In that order CCSD(T), which lacks that Ti case, is off by 6%, 16%, elevenfold, eightfold and 21%. Four more cases have no calculated rate. Nearly all the rates are of silanes and germanes, and none is of Mo, W, Ru, Rh or Ir, nor of an exchange between centres, a silylation, an addition to an oxo or a transfer of O.", "In 47 random cases with a rate, most of them small, a separate search from other random starts gave one over ten times higher in 1 (2%), by 300,000 times, and over ten times lower in 2.", "DFT refines only the potential's lowest saddle for a stage, unless that fails. "], "molecules": {"NbHCp2": {"spin": "triplet", "other_spins_over_it_kJ_mol": {"singlet, as one determinant that mixes spins (⟨S²⟩ is 1.00 in ωB97M-V), so the pure spin's gap can be twice this": {"ωB97M-V": 26.4, "PW6B95-D3(BJ)": 23.9, "PBE0-D3(BJ)": 23.8, "r²SCAN-D4": 21.6}}, "charges_e": ["Nb +0.39"], "dipole_D": 1.77, "symmetry_number": 2}, "Si2H6": {"spin": "singlet", "reacting_bonds": ["Si–Si 2.33 Å, order 0.95"], "charges_e": ["Si +0.20"], "dipole_D": 0.0, "symmetry_number": 6}, "NbH(SiH3)2Cp2": {"spin": "singlet", "reacting_bonds": ["Nb–Si 2.56 Å, order 0.90"], "charges_e": ["Nb +0.36"], "dipole_D": 4.44, "symmetry_number": 2}}, "the_parted_bond_in_the_product": "Si–Si 4.25 Å, order 0.00", "reaction_enthalpy_at_298_K_kJ_mol": {"ωB97M-V": -157.5, "PW6B95-D3(BJ)": -175.7, "PBE0-D3(BJ)": -168.5, "r²SCAN-D4": -152.9, "range": "22.8 kJ/mol, 14% of their mean size", "signs": "agree"}, "of_which_zero_point_kJ_mol": 17.0, "reaction_entropy_at_298_K_J_mol_K": -212.4, "ωB97M-V_reaction_free_energy_at_1_bar_kJ_mol": {"100 °C": -78.4, "200 °C": -57.4, "300 °C": -36.5, "400 °C": -15.9}, "paths": [{"whole_spin": "singlet", "tries": 348, "path": "None was found, which doesn't show that the reaction is slow."}, {"whole_spin": "triplet", "tries": 208, "path": "The lowest found, which DFT didn't confirm whole, so it has no rate. A lower one may exist.", "stages": [{"no_saddle_in_DFT": "The potential has one between the reactants' complex and the product. DFT converged no saddle from it.", "electronic_energy_of_the_potentials_saddle_over_the_free_reactants_kJ_mol": {"ωB97M-V": 91.0, "PW6B95-D3(BJ)": 67.1, "PBE0-D3(BJ)": 73.9, "r²SCAN-D4": 77.4, "range": "23.9 kJ/mol, 31% of their mean size", "signs": "agree"}}], "lowest_complexes_found": [{"what": "the reactants' complex", "enthalpy_over_the_free_reactants_at_298_K_kJ_mol": {"ωB97M-V": -13.9, "PW6B95-D3(BJ)": -18.3, "PBE0-D3(BJ)": -14.7, "r²SCAN-D4": -9.0, "range": "9.3 kJ/mol, 67% of their mean size", "signs": "agree"}, "entropy_at_298_K_J_mol_K": -140.4, "parting": ["Si–Si 2.33 Å, order 0.94"], "forming": ["Nb–Si 4.15 Å, order 0.02", "Nb–Si 4.00 Å, order 0.04"], "charge_on_the_first_reactants_atoms_e": 0.06, "spin_on_them": 1.93}]}], "run_times": ["search over shapes, conformers and spins, with the learned potential OrbMol-v2, 2 runs (8 to 22 atoms): 16 to 306 s each on 4 vCPUs (AMD EPYC, Intel Xeon).", "ωB97X-D3(BJ) relaxations and vibrations, and single points in four functionals, in PySCF (22 atoms): 5,531 s on 8 vCPUs (AMD EPYC).", "ωB97X-D3(BJ) relaxations and vibrations, and single points in four functionals, in PySCF (8 atoms): 60 s on 4 vCPUs (AMD EPYC).", "search over shapes, conformers and spins, with the learned potential OrbMol-v2 (30 atoms): 210 s on 16 vCPUs (AMD EPYC).", "ωB97X-D3(BJ) relaxations and vibrations, and single points in four functionals, in PySCF (30 atoms): 3,325 s on 16 vCPUs (AMD EPYC).", "search for a reaction's path, with the learned potential OrbMol-v2, 4 runs (30 atoms): 1,120 to 3,507 s each on 16 vCPUs (AMD EPYC, Intel Xeon).", "ωB97X-D3(BJ) saddle search and vibrations, and single points in four functionals, in PySCF (30 atoms): 18,552 s on 16 vCPUs (AMD EPYC).", "ωB97X-D3(BJ) relaxation of a complex, its vibrations, and single points in four functionals, in PySCF (30 atoms): 5,750 s on 16 vCPUs (AMD EPYC)."]}